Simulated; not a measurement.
{"formula": "SrPdBi", "space_group": "P6_3/mmc", "property": "a calculation that gave no result", "of": {"calculation": "magnetocrystalline anisotropy", "settings": {"functional": "r2SCAN", "self-consistent": false}}, "method": {"name": "magnetocrystalline anisotropy, for the crystal as relaxed in r²SCAN+rVV10", "program": "dft"}, "caution": "The crystal's structure or ground state is in some doubt; see the notes after the results.", "structure": {"cell": {"a": 4.652, "c": 9.061}, "sites": [["Sr", "2a", 0, 0, 0], ["Pd", "2c", "1/3", "2/3", 0.25], ["Bi", "2d", "1/3", "2/3", 0.75]], "relaxed_in": "r²SCAN+rVV10", "starting_structure": "a guess, made by putting other elements into another crystal's structure, and relaxing or resizing it with learned potentials"}, "ground_state": {"method": "r²SCAN+rVV10", "program": "dft", "energy_above_hull_meV_per_atom": 41, "magnetic_order": "ferromagnetic", "kind_of_order_is_decided_in_this_method": false}, "notes_on_the_results": {"notes": ["The anisotropy is not settled, since the spins' response to spin–orbit coupling could not be solved.", "The remaining notes are on the crystal's structure and ground state.", "The crystal lies 41 meV per atom above another structure of this formula, one built by analogy with a form of CaPdBi, in space group Pnma.", "The magnetic order is undecided, since the lowest states are too close to rank with confidence. DFT often gives a metal weak moments that the real one lacks, so this one's may not be real."]}, "run_times": {"this_calculation": ["r²SCAN single point with force-theorem magnetic anisotropy, stopped by an error (6 atoms, 256 k-points, spin-polarised): 26 s on 16 vCPUs (Intel Xeon)."]}}